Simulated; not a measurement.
{"formula": "La4Ni3Ge8", "space_group": "Pmm2", "property": "Bader charges", "method": {"name": "r²SCAN, with Bader's analysis of the density", "program": "our DFT code", "known_error": "In our tests on over 100 crystals, our DFT code's and VASP's mean charges of an element differed by 0.01 e in the median, and by about 0.3 e at most, in perchlorates, where our DFT code's match a calculation with all the electrons."}, "notes": ["Sites are numbered by element in the order of the structure's list, and are given only where an element's atoms differ by 0.05 e or more.", "A Bader charge is not an oxidation state: in a salt it's usually smaller, and in an alloy it also counts how the atoms share the space.", "Our own script averages the atoms' charges, and gives any maximum of the density on a bond between two like atoms of a non-metal or metalloid to those atoms.", "Electrons between the atoms, as in an electride, count as an atom's unless the density has a maximum there."], "values": {"mean_charges_e": {"La": 1.51, "Ni": -0.45, "Ge": -0.58}, "charges_of_unlike_sites_e": {"Ge1": -0.78, "Ge2": -0.27, "Ge3": -0.48, "Ge4": -0.78, "Ge5": -0.47, "Ge6": -0.79, "Ge7": -0.27, "Ge8": -0.83}, "mean_basin_volumes_Å3": {"La": 21.9, "Ni": 14.5, "Ge": 22.1}}, "structure": {"cell": {"a": 4.197, "b": 4.304, "c": 17.017}, "sites": [["La", "1a", 0, 0, 0], ["La", "1b", 0, 0.5, 0.4961], ["La", "1c", 0.5, 0, 0.779], ["La", "1d", 0.5, 0.5, 0.2842], ["Ni", "1a", 0, 0, 0.2031], ["Ni", "1b", 0, 0.5, 0.7033], ["Ni", "1c", 0.5, 0, 0.57], ["Ge", "1a", 0, 0, 0.3434], ["Ge", "1a", 0, 0, 0.6374], ["Ge", "1b", 0, 0.5, 0.1356], ["Ge", "1b", 0, 0.5, 0.8428], ["Ge", "1c", 0.5, 0, 0.1372], ["Ge", "1c", 0.5, 0, 0.4309], ["Ge", "1d", 0.5, 0.5, 0.6371], ["Ge", "1d", 0.5, 0.5, 0.9303]], "relaxed_in": "r²SCAN", "starting_structure": "a guess, made by putting other elements into another crystal's structure, and relaxing or resizing it with learned potentials"}, "ground_state": {"method": "r²SCAN", "program": "our DFT code", "energy_above_hull_meV_per_atom": 17, "magnetic_order": "none"}, "run_times": {"this_property": ["Our DFT code, r²SCAN single point with Bader charges (15 atoms, 288 k-points): 49 s on 16 vCPUs (AMD EPYC)."]}}